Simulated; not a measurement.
{"formula": "Ti2Pt2Ag", "space_group": "P4/mbm", "property": "Bader charges", "method": {"name": "r²SCAN, with Bader's analysis of the density", "program": "our DFT code", "known_error": "In our tests on over 100 crystals, our DFT code's and VASP's mean charges of an element differed by 0.01 e in the median, and by about 0.3 e at most, in perchlorates, where our DFT code's match a calculation with all the electrons."}, "notes": ["A Bader charge is not an oxidation state: in a salt it's usually smaller, and in an alloy it also counts how the atoms share the space.", "Our own script averages the atoms' charges, and gives any maximum of the density on a bond between two like atoms of a non-metal or metalloid to those atoms.", "Electrons between the atoms, as in an electride, count as an atom's unless the density has a maximum there.", "The values leave out spin–orbit coupling."], "caution": "The crystal's structure or ground state is in some doubt; see the notes after the results.", "structure": {"cell": {"a": 7.597, "c": 2.854}, "sites": [["Ti", "4g", 0.1623, 0.6623, 0], ["Pt", "4h", 0.3662, 0.8662, 0.5], ["Ag", "2b", 0, 0, 0.5]], "relaxed_in": "r²SCAN", "starting_structure": "a guess, made by putting other elements into a known structure and scaling its cell"}, "values": {"mean_charges_e": {"Ti": 1.53, "Pt": -1.45, "Ag": -0.16}, "mean_basin_volumes_Å3": {"Ti": 9.8, "Pt": 21.9, "Ag": 19.1}}, "ground_state": {"method": "r²SCAN", "program": "our DFT code", "energy_above_hull_meV_per_atom": 63, "magnetic_order": "ferromagnetic", "kind_of_order_is_decided_in_this_method": false}, "notes_on_the_results": {"notes": ["The remaining notes are on the crystal's structure and ground state.", "The crystal's relaxation moved far from the starting structure.", "The magnetic order is undecided, since the lowest states are too close to rank with confidence. DFT often gives a metal weak moments that the real one lacks, so this one's may not be real."]}, "run_times": {"this_property": ["Our DFT code, r²SCAN single point with Bader charges (10 atoms, 550 k-points, spin-polarised): 36 s on 16 vCPUs (AMD EPYC)."]}}